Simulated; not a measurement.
{"series": "W clusters on bare WC(0001), ending in W", "what_changes": "the number of atoms", "about": "These values are gathered from the members' own records, and the series may have further members that aren't given here. A pair of members is compared in the methods that have both. The methods disagree on it if two put it in opposite orders, each by more than any stated margin, and it's otherwise too close to tell if one is within that margin. Signs are counted likewise. A percentage is null where the mean size is within the margin. Agreement between methods doesn't show that they're right.", "quantities": [{"quantity": "binding of the last atom, against a lone adatom, in eV", "methods_and_checks": ["Slab DFT in our DFT code, on the lowest flat and heaped clusters that a search with learned potentials and DFT found. Each semilocal method relaxed those, and any hybrid's or VASP's values are single points. A positive binding is a gain. One that breaks or much stretches a bond of the slab counts as reacted, and is used only where no other was found, or where most clusters react. A cluster is heaped if an atom sits on top of others, or stands over 1.2 Å above one and clearly further from the slab, so an upright one counts. Any other is called flat, and can be tilted, puckered or even three-dimensional. Either may be a saddle. This method missed our own marks against measurements. In r²SCAN+rVV10, dimers' binding on metals had a median error of 47% (0.09 eV; always guessing the measured median gives 34%), too strong in 6 of 14, with the right sign in 10 of 11 changes over 0.1 eV. Lone atoms' binding, nearly all on metals, had a median error of 26% (0.53 eV; always guessing the measured median gives 15%), too strong in 21 of 26, with the right sign in 48 of 62 changes over 0.1 eV. Whether the flat cluster of six is the lower gave the observed wetting in 50 of 59 pairs, and wrongly said 'wets' in 9 and 'does not wet' in 0, while guessing that metals alone are wetted gets 50. No nitride, silica or passivated face was among these. The search can miss a form's lowest cluster, and the slab, its mesh or a sheet's cell can be too small. A search of twice the effort from another seed, on 25 random pairs whose surface mostly stays intact, ended over 0.1 eV lower for 8 of 129 structures and as much higher for 1 (by at most 1.2 eV, or 11% of that one's binding against free atoms). It found 6 forms that the first hadn't, and missed 3. With a denser mesh (and a metal one layer thicker) or a wider sheet, the binding per atom of 12 clusters of four against free atoms moved by at most 0.09 eV (2%). Heaped less flat moved by at most 0.11 eV (10% of its mean size), but for one case whose new search missed the lowest heap, by 2.0 eV."], "members": [{"member": "2 atoms", "r²SCAN+rVV10": 0.4, "RPBE": 0.39, "PBEsol": 0.49}, {"member": "3 atoms", "r²SCAN+rVV10": 0.76, "RPBE": 0.65, "PBEsol": 0.83}, {"member": "4 atoms", "note": "Its own record lists doubts.", "r²SCAN+rVV10": 1.68, "RPBE": 1.55, "PBEsol": 1.66}, {"member": "5 atoms", "note": "Its own record lists doubts.", "r²SCAN+rVV10": 0.53, "RPBE": 0.41, "PBEsol": 0.67}, {"member": "6 atoms", "note": "Its own record lists doubts.", "r²SCAN+rVV10": 1.14, "RPBE": 1.09, "PBEsol": 1.16}], "agreement": {"margin": 0.05, "all methods": {"on_each_member's_sign": {"agree": 5, "disagree": 0}, "on_each_pair's_order": {"agree": 9, "disagree": 0, "too_close_to_tell": 1}}, "RPBE against r²SCAN+rVV10": {"on_each_member's_sign": {"agree": 5, "disagree": 0}, "on_each_pair's_order": {"agree": 9, "disagree": 0, "too_close_to_tell": 1}, "mean_difference": -0.084, "mean_absolute_difference_as_percent_of_the_mean_size": 9.3, "mean_absolute_difference_in_changes_between_members_as_percent_of_their_mean_size": 9.8}, "PBEsol against r²SCAN+rVV10": {"on_each_member's_sign": {"agree": 5, "disagree": 0}, "on_each_pair's_order": {"agree": 10, "disagree": 0}, "mean_difference": 0.06, "mean_absolute_difference_as_percent_of_the_mean_size": 7.5, "mean_absolute_difference_in_changes_between_members_as_percent_of_their_mean_size": 12.3}}}, {"quantity": "energy per atom over the bulk metal, in eV", "methods_and_checks": ["Slab DFT in our DFT code, on the lowest flat and heaped clusters that a search with learned potentials and DFT found. Each semilocal method relaxed those, and any hybrid's or VASP's values are single points. A positive binding is a gain. One that breaks or much stretches a bond of the slab counts as reacted, and is used only where no other was found, or where most clusters react. A cluster is heaped if an atom sits on top of others, or stands over 1.2 Å above one and clearly further from the slab, so an upright one counts. Any other is called flat, and can be tilted, puckered or even three-dimensional. Either may be a saddle. This method missed our own marks against measurements. In r²SCAN+rVV10, dimers' binding on metals had a median error of 47% (0.09 eV; always guessing the measured median gives 34%), too strong in 6 of 14, with the right sign in 10 of 11 changes over 0.1 eV. Lone atoms' binding, nearly all on metals, had a median error of 26% (0.53 eV; always guessing the measured median gives 15%), too strong in 21 of 26, with the right sign in 48 of 62 changes over 0.1 eV. Whether the flat cluster of six is the lower gave the observed wetting in 50 of 59 pairs, and wrongly said 'wets' in 9 and 'does not wet' in 0, while guessing that metals alone are wetted gets 50. No nitride, silica or passivated face was among these. The search can miss a form's lowest cluster, and the slab, its mesh or a sheet's cell can be too small. A search of twice the effort from another seed, on 25 random pairs whose surface mostly stays intact, ended over 0.1 eV lower for 8 of 129 structures and as much higher for 1 (by at most 1.2 eV, or 11% of that one's binding against free atoms). It found 6 forms that the first hadn't, and missed 3. With a denser mesh (and a metal one layer thicker) or a wider sheet, the binding per atom of 12 clusters of four against free atoms moved by at most 0.09 eV (2%). Heaped less flat moved by at most 0.11 eV (10% of its mean size), but for one case whose new search missed the lowest heap, by 2.0 eV."], "members": [{"member": "2 atoms", "r²SCAN+rVV10": 2.02, "RPBE": 1.8, "PBEsol": 1.96}, {"member": "3 atoms", "r²SCAN+rVV10": 1.84, "RPBE": 1.65, "PBEsol": 1.77}, {"member": "4 atoms", "note": "Its own record lists doubts.", "r²SCAN+rVV10": 1.51, "RPBE": 1.35, "PBEsol": 1.46}, {"member": "5 atoms", "note": "Its own record lists doubts.", "r²SCAN+rVV10": 1.55, "RPBE": 1.4, "PBEsol": 1.48}, {"member": "6 atoms", "note": "Its own record lists doubts.", "r²SCAN+rVV10": 1.47, "RPBE": 1.32, "PBEsol": 1.41}], "agreement": {"margin": 0.04, "all methods": {"on_each_member's_sign": {"agree": 5, "disagree": 0}, "on_each_pair's_order": {"agree": 8, "disagree": 0, "too_close_to_tell": 2}}, "RPBE against r²SCAN+rVV10": {"on_each_member's_sign": {"agree": 5, "disagree": 0}, "on_each_pair's_order": {"agree": 8, "disagree": 0, "too_close_to_tell": 2}, "mean_difference": -0.174, "mean_absolute_difference_as_percent_of_the_mean_size": 10.4, "mean_absolute_difference_in_changes_between_members_as_percent_of_their_mean_size": 12.6}, "PBEsol against r²SCAN+rVV10": {"on_each_member's_sign": {"agree": 5, "disagree": 0}, "on_each_pair's_order": {"agree": 8, "disagree": 0, "too_close_to_tell": 2}, "mean_difference": -0.062, "mean_absolute_difference_as_percent_of_the_mean_size": 3.7, "mean_absolute_difference_in_changes_between_members_as_percent_of_their_mean_size": 3.5}}}, {"quantity": "heaped less flat, for the whole cluster (positive if flat is lower), in eV", "methods_and_checks": ["Slab DFT in our DFT code, on the lowest flat and heaped clusters that a search with learned potentials and DFT found. Each semilocal method relaxed those, and any hybrid's or VASP's values are single points. A positive binding is a gain. One that breaks or much stretches a bond of the slab counts as reacted, and is used only where no other was found, or where most clusters react. A cluster is heaped if an atom sits on top of others, or stands over 1.2 Å above one and clearly further from the slab, so an upright one counts. Any other is called flat, and can be tilted, puckered or even three-dimensional. Either may be a saddle. This method missed our own marks against measurements. In r²SCAN+rVV10, dimers' binding on metals had a median error of 47% (0.09 eV; always guessing the measured median gives 34%), too strong in 6 of 14, with the right sign in 10 of 11 changes over 0.1 eV. Lone atoms' binding, nearly all on metals, had a median error of 26% (0.53 eV; always guessing the measured median gives 15%), too strong in 21 of 26, with the right sign in 48 of 62 changes over 0.1 eV. Whether the flat cluster of six is the lower gave the observed wetting in 50 of 59 pairs, and wrongly said 'wets' in 9 and 'does not wet' in 0, while guessing that metals alone are wetted gets 50. No nitride, silica or passivated face was among these. The search can miss a form's lowest cluster, and the slab, its mesh or a sheet's cell can be too small. A search of twice the effort from another seed, on 25 random pairs whose surface mostly stays intact, ended over 0.1 eV lower for 8 of 129 structures and as much higher for 1 (by at most 1.2 eV, or 11% of that one's binding against free atoms). It found 6 forms that the first hadn't, and missed 3. With a denser mesh (and a metal one layer thicker) or a wider sheet, the binding per atom of 12 clusters of four against free atoms moved by at most 0.09 eV (2%). Heaped less flat moved by at most 0.11 eV (10% of its mean size), but for one case whose new search missed the lowest heap, by 2.0 eV."], "members": [{"member": "3 atoms", "r²SCAN+rVV10": 3.52, "RPBE": 2.94, "PBEsol": 3.42}, {"member": "4 atoms", "note": "Its own record lists doubts.", "r²SCAN+rVV10": 1.69, "RPBE": 1.46, "PBEsol": 1.65}, {"member": "5 atoms", "note": "Its own record lists doubts.", "r²SCAN+rVV10": 1.09, "RPBE": 0.84, "PBEsol": 1.01}, {"member": "6 atoms", "note": "Its own record lists doubts.", "r²SCAN+rVV10": 1.12, "RPBE": 0.95, "PBEsol": 1.1}], "agreement": {"margin": 0.05, "all methods": {"on_each_member's_sign": {"agree": 4, "disagree": 0}, "on_each_pair's_order": {"agree": 5, "disagree": 0, "too_close_to_tell": 1}}, "RPBE against r²SCAN+rVV10": {"on_each_member's_sign": {"agree": 4, "disagree": 0}, "on_each_pair's_order": {"agree": 5, "disagree": 0, "too_close_to_tell": 1}, "mean_difference": -0.308, "mean_absolute_difference_as_percent_of_the_mean_size": 16.6, "mean_absolute_difference_in_changes_between_members_as_percent_of_their_mean_size": 15.9}, "PBEsol against r²SCAN+rVV10": {"on_each_member's_sign": {"agree": 4, "disagree": 0}, "on_each_pair's_order": {"agree": 5, "disagree": 0, "too_close_to_tell": 1}, "mean_difference": -0.06, "mean_absolute_difference_as_percent_of_the_mean_size": 3.2, "mean_absolute_difference_in_changes_between_members_as_percent_of_their_mean_size": 3.6}}}]}